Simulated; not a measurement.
{"what": "One O atom of 5 eV hits a monolayer of MoS₂, along the normal, as an ion from a plasma would", "aimed_at": "a point 0.1 Å from the highest Mo atom", "series": "Other records change one of the energy, the projectile, the angle, the aim and the surface.", "method": "Born–Oppenheimer dynamics on r²SCAN forces from plane-wave PAW DFT in VASP, at a cutoff of 400 eV, with the PAW files S_GW, Mo_sv_GW and O_GW_new, the Γ point, Gaussian smearing of 0.08 eV and no dipole correction. Our script moved the atoms by velocity Verlet, with a varying time step. The slab was relaxed in r²SCAN, to forces of 0.01 eV/Å, and starts at rest, with no thermal or zero-point motion. The O arrives as a neutral atom with 5 eV far from the surface, and stands for an ion that has been neutralised on its way in. It starts spin-polarised, and the total spin is free to change. A lower spin is tried as it nears an atom, and is taken once it's the lower state, with the difference going into the projectile's motion. Atoms over 7.1 Å to the side of the first contact have a weak friction, which takes up what would have spread sideways, unless the projectile has touched them or they're off their sites. Spin-polarised states are tried as atoms come loose. They're also tried every 70 steps while a bond is broken. From 416 fs on, up to 32 more trials come every four steps while a recoil of B, C, N, O, S, Se, Mo or W that has been torn from its bonds has no moment, or has come back with a high spin (when a lower one is tried), and up to 20 of them every ten steps while a bond is broken and there's no spin. A torn recoil counts as loose. If a trial's state is lower, and the atom or group that gains the moment is loose, that gets the difference back as motion, having been pulled back by too high a state. Otherwise the difference is lost. Whatever comes clear of the slab is taken out of the cell, and its energy is corrected for the rest of its way by calculating it and the slab apart. The run ends 60 fs after the last atom had 1 eV or was on its way out, or at a limit of time or steps. It goes on for up to 510 fs after the hardest collision while a halogen, or a projectile heavier than He, is driven in and most of the energy is potential, since it may then rebound. If a bond has changed, or the slab has gained or lost an atom, it's then relaxed with its back held, which is a sudden quench.", "surface": "The sheet has the bulk crystal's lattice, and hangs free. For this impact it was repeated sideways, to 2.25 times the area. The cell is Mo₃₆S₇₂, over 314 Å², and 3.1 Å thick.", "known_errors": "This is one trajectory, and no yield or mean. The first collision changes smoothly with the aim and the energy, but what leaves and what damage stays can change wholly with a shift of a few tenths of an Å, as a real surface's vibrations would bring. The surface is undamaged, where one under a plasma is soon disordered. The electrons stay in their ground state, so an ion's neutralisation energy and any heating of the electrons are left out. Along the part of its path that lies no more than 1 Å outside the slab, Lindhard and Scharff's formula puts the projectile's loss to them at 0.4 eV (9% of its energy), which is only a rough guide for so slow an atom. A real atom needs spin–orbit coupling to change its total spin, and so may well keep it through a collision in which this one loses it. The usual cells' sizes and frictions were tested with the learned potential NEP89 and a ZBL repulsion, on 780 impacts of Ar at 25 to 75 eV on 13 surfaces, against cells of about 800 to 1,500 atoms, which for the amorphous ones were wider but no deeper. The projectile's fate was the same in 97%, and the energy that it kept differed by a mean 0.4% of the impact's. Where either cell lost an atom off its top, both lost as many in about 70%. The counts of broken bonds differed by 28% of their mean. The sheet has no substrate, which would stiffen it, and could catch or send back what passes through. This sort of impact hasn't been checked against measurements.", "doubts": ["Some of these results are doubtful; see the notes after them."], "depths": "Depths count down from the host's top, which is the highest atom of its own elements in the slab at rest, outside any loose molecule, and are negative above that. Bonds are judged by distance.", "first_atoms_near_the_line_of_flight_in_r²SCAN": [{"atom": "S", "depth_Å": 0.0, "off_the_line_by_Å": 1.77, "bonded_to": "3 Mo", "its_shortest_bond_Å": 2.4, "Bader_charge_e": -0.65}, {"atom": "S", "depth_Å": 0.0, "off_the_line_by_Å": 1.8, "bonded_to": "3 Mo", "its_shortest_bond_Å": 2.4, "Bader_charge_e": -0.65}, {"atom": "S", "depth_Å": 0.0, "off_the_line_by_Å": 1.93, "bonded_to": "3 Mo", "its_shortest_bond_Å": 2.4, "Bader_charge_e": -0.65}, {"atom": "Mo", "depth_Å": 1.56, "off_the_line_by_Å": 0.1, "bonded_to": "6 S", "its_shortest_bond_Å": 2.4, "Bader_charge_e": 1.29}], "outcome_in_r²SCAN": "The O stays, and once relaxed lies 1.4 Å above the host's top, bonded to 1 S (1.48 Å). Nothing leaves within 565 fs. Once relaxed, the slab's remaining atoms are within 0.1 Å of their places, and no bond between them is broken or new.", "the_trajectory_in_r²SCAN": {"fs": 565, "steps": 231, "the_projectile's_greatest_depth_Å": -0.02, "its_closest_approaches_Å": {"Mo": 1.72, "S": 1.29}, "falls_to_a_lower_electronic_state": ["0.04 eV at 31 fs, to a lower spin, of which 0.04 went back into motion", "0.02 eV at 139 fs", "0.01 eV at 350 fs", "0.01 eV at 512 fs"], "greatest_kinetic_energy_of_one_of_the_slab's_atoms_eV": {"S": {"in_the_trajectory": 3.35, "from_a_head-on_collision_of_two_free_atoms": 4.44}, "Mo": {"in_the_trajectory": 1.23, "from_a_head-on_collision_of_two_free_atoms": 2.45}}, "where_the_energy_is_at_the_end_eV": {"the_motion_of_all_that_left": 0.0, "the_motion_of_all_that_stayed": 3.9, "potential_energy": 0.54, "taken_up_by_friction": 1.12, "lost_in_changes_of_electronic_state": 0.03, "lost_by_the_total's_error": -0.6}, "some_steps": {"columns": ["fs", "the projectile's depth, Å", "its kinetic energy, eV", "its nearest atom, Å", "the slab's kinetic energy, eV", "the potential energy, eV"], "rows": [[1.2, -2.86, 5.05, "S 3.36", 0.0, -0.08], [9.2, -2.23, 5.07, "S 2.85", 0.0, -0.11], [17.3, -1.6, 4.85, "S 2.38", 0.0, 0.1], [25.8, -0.98, 4.13, "S 1.99", 0.04, 0.8], [35.2, -0.37, 3.1, "S 1.72", 0.3, 1.58], [50.0, -0.05, 1.66, "S 1.44", 2.55, 0.75], [73.6, -0.53, 0.65, "S 1.79", 2.22, 2.13], [94.7, -0.8, 0.54, "S 1.39", 2.01, 2.45], [220.0, -1.56, 0.84, "S 1.55", 4.64, -0.6], [303.0, -1.16, 0.26, "S 1.29", 2.91, 1.83], [410.3, -1.98, 0.05, "S 1.71", 2.19, 2.54], [564.8, -1.73, 0.41, "S 1.66", 3.49, 0.54]]}}, "the_hardest_collision": {"about": "The step with the greatest force on the projectile, before anything had left. Its potential energy counts from the slab at rest and the projectile far away, and is a single point in each method on r²SCAN's structures.", "fs": 303.0, "depth_Å": -1.16, "nearest_atom": "S", "distance_Å": 1.29, "r²SCAN_force_eV_per_Å": 18.5, "the_projectile's_kinetic_energy_eV": 0.26, "potential_energy_eV": {"r²SCAN": 1.83, "r²SCAN+rVV10": 1.76, "PBEsol": 0.97, "RPBE": 2.13}, "the_methods'_spread": "1.16 eV, which is 23% of the impact's energy"}, "afterwards": {"about": "The slab was relaxed in r²SCAN to forces of 0.02 eV/Å, which can leave a few tenths of an eV of strain. The lasting energy is that of this slab over the untouched slab's and the free projectile's. The other methods' are single points on r²SCAN's structures. One k-point couples the damage to its periodic images, so each method's value includes +0.00 eV, by which a shifted 2×2 mesh changes r²SCAN's on the same structures. Places are given less the layer's own drift and ripples.", "lasting_energy_eV (negative is downhill)": {"r²SCAN": -3.27, "r²SCAN+rVV10": -3.35, "PBEsol": -3.99, "RPBE": -3.12}, "methods_on_its_sign": "they agree", "the_projectile's_place": "1.49 -0.95 1.37"}, "starting_structure": {"about": "36 atoms at and beneath the first contact, relaxed in r²SCAN. All places are in Cartesian Å, with x and y from the aim, and z from the host's top. The line of flight crosses x = y = 0 at z = -1.56.", "cell": [[-19.039, 0.0, 0.0], [-9.52, -16.488, 0.0], [0.0, 0.0, 17.1]], "r²SCAN_gap_on_these_k-points_eV": 1.78, "atoms": ["S 1.49 -0.95 0.00", "S -0.09 1.80 0.00", "S -1.68 -0.95 0.00", "S 3.08 1.80 0.00", "S -0.09 -3.70 0.00", "S -3.27 1.80 0.00", "S 4.67 -0.95 0.00", "S 1.49 4.55 0.00", "S 3.08 -3.70 0.00", "S -1.68 4.55 0.00", "S -3.27 -3.70 0.00", "S -4.85 -0.95 0.00", "Mo -0.09 -0.03 -1.56", "Mo 3.08 -0.03 -1.56", "Mo 1.49 2.71 -1.56", "Mo 1.49 -2.78 -1.56", "Mo -1.68 2.71 -1.56", "Mo -1.68 -2.78 -1.56", "Mo -3.27 -0.03 -1.56", "Mo 4.67 2.71 -1.56", "Mo 4.67 -2.78 -1.56", "Mo -0.09 5.46 -1.56", "Mo -0.09 -5.53 -1.56", "Mo -4.85 2.71 -1.56", "S 1.49 -0.95 -3.11", "S -0.09 1.80 -3.11", "S -1.68 -0.95 -3.11", "S 3.08 1.80 -3.11", "S -0.09 -3.70 -3.11", "S -3.27 1.80 -3.11", "S 4.67 -0.95 -3.11", "S 1.49 4.55 -3.11", "S 3.08 -3.70 -3.11", "S -1.68 4.55 -3.11", "S -3.27 -3.70 -3.11", "S -4.85 -0.95 -3.11"]}, "notes_on_the_results": {"doubts": ["The total energy rose by up to 0.61 eV (12% of the impact's energy)."]}, "run_times": ["r²SCAN relaxation in VASP (108 atoms): 1,553 s on 32 vCPUs (AMD EPYC).", "single points of a free atom or molecule in VASP, in several spin states (r²SCAN) (1 atoms): 85 s on 16 vCPUs (AMD EPYC).", "a leg of a r²SCAN trajectory in VASP, 11 runs (109 atoms): 4,909 to 12,638 s each on 32 vCPUs (AMD EPYC, Intel Xeon).", "single points in VASP (r²SCAN, r²SCAN+rVV10, PBEsol, RPBE), 3 runs (108 to 109 atoms): 810 to 1,070 s each on 32 vCPUs (AMD EPYC, Intel Xeon).", "single points of a free atom or molecule in VASP, in several spin states (r²SCAN, r²SCAN+rVV10, PBEsol, RPBE) (1 atoms): 234 s on 16 vCPUs (AMD EPYC).", "r²SCAN relaxation in VASP, after an impact (109 atoms): 1,996 s on 32 vCPUs (AMD EPYC).", "single point in VASP (r²SCAN), 2 runs (108 to 109 atoms): 935 to 1,267 s each on 32 vCPUs (AMD EPYC).", "r²SCAN single point in VASP, with Bader's charges by critic2 (108 atoms): 309 s on 32 vCPUs (AMD EPYC)."]}